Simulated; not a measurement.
{"material": "C2/m As₂Te₃(100) on P4/nmm BaHfN₂(001)", "family": "junctions of semiconductors and insulators", "design": {"substrate": "BaHfN2", "film": "As2Te3", "fit": 1}, "method": "One abrupt interface between two stoichiometric slabs in vacuum, at 0 K, with the film strained to the substrate. Indices are on the axes of each space group's standard setting. Each crystal was relaxed beforehand in r²SCAN+rVV10 in VASP. The learned potential PET-MAD ranked its faces and endings, and with D3 chose the arrangement, and but for magnetic metals and some other magnets set the film's thinning and inner displacements and each slab's far face, which DFT holds as they are. r²SCAN+rVV10 in our DFT code (PAW, 480 eV, dipole correction) relaxed up to 6 Å on each side of the interface, and the same atoms of each slab alone, for up to three pairs of endings. The values are those of the pair with the highest work of separation less the cost of its two cuts, which is the potential's less what the bare slabs gain in DFT. Band edges are those of the unstrained bulk crystals in HSE06, plus any spin–orbit shift from r²SCAN in VASP, lined up by the atoms' potentials in each slab's middle, and followed to the interface along any field there.", "check_against_measurements": {"summary": "The valence offsets were compared with published measurements on 103 pairs, whatever face was measured, and the conduction offsets on 40, many of them derived from measured gaps. They were 0.91 and 0.93 eV off (root mean square). Half of the valence offsets were within 0.38 eV, but 19 missed by over 1 eV, and the worst by 3.9 eV. Sorted afterwards, those with a face that is said to be made neutral by a partly filled plane, or with a warning of a field, did no better than predicting no change, and those with a gap of over 6 eV were about 1.2 eV off. The work and the dipole are unchecked. About a fifth of the library was added after this comparison: most of its magnets, ordered alloys and semimetals, every crystal of over 24 atoms, and those with Pr, Nd or a noble gas.", "properties": {"valence offset": {"bar": "missed, with a mean error in a change of 0.92 eV, against a bar of 0.35 and 1.76 for predicting no change", "least_change_taken_as_resolved": "0.95 eV"}, "conduction offset": {"bar": "missed, with a mean error in a change of 0.70 eV, against a bar of 0.35 and 1.42 for predicting no change", "least_change_taken_as_resolved": "0.95 eV"}}}, "known_limit": "Our DFT code often warns that a k-mesh, which is shifted off Γ, lacks the crystal's symmetry. For 107 bulk crystals with that warning, the HSE06 gaps were within 0.1 eV of VASP's. Its effect on the slabs is untested.", "warnings": ["Spin–orbit coupling may close or invert As₂Te₃'s gap, which these edges don't allow for, so they may be out by a few tenths of an eV.", "Nothing tests how far the two crystals would react in time, or whether this interface could be grown. Other faces, endings or oxygen contents can give very different values."], "substrate": {"formula": "BaHfN2", "space_group": "P4/nmm", "lattice_lengths_A": [4.123, 4.123, 8.356], "face": "(001)", "cells_in_the_ending": 1, "outer_planes_before_relaxing": "BaN, Hf at 2.2 Å, N₂ at 2.9 Å", "on_the_relaxed_bare_face": "each element's outermost atom lies at a depth of 0.0 Å for Ba, 0.3 Å for N and 2.2 Å for Hf", "hse06_gap_eV": 2.14, "r2scan_rvv10_gap_without_spin_orbit_coupling_eV": 1.6, "spin_orbit_coupling_included": true, "bare_ionisation_energy_eV": 2.51, "bare_electron_affinity_eV": 0.37}, "film": {"formula": "As2Te3", "space_group": "C2/m", "lattice_lengths_A": [14.653, 4.022, 10.022], "face": "(100)", "cells_in_the_ending": 1, "outer_planes_before_relaxing": "Te, AsTe at 1.3 Å, AsTe at 2.6 Å", "on_the_relaxed_bare_face": "each element's outermost atom lies at a depth of 0.0 Å for Te and 1.2 Å for As", "note": "The lattice lengths are the unstrained crystal's, and the bare levels the strained film's.", "hse06_gap_eV": 0.67, "r2scan_rvv10_gap_without_spin_orbit_coupling_eV": 0.57, "spin_orbit_coupling_included": true, "bare_ionisation_energy_eV": 4.9, "bare_electron_affinity_eV": 4.23}, "fit": "2 cells of As₂Te₃(100) on 5 of BaHfN₂(001), with [010] along [100], in 85.0 Å² and 200 atoms; the film is strained by +2.8% and +2.5% in the plane and −0.9% along its normal", "values": {"valence_offset_eV": -0.15, "conduction_offset_eV": -1.62, "work_of_separation_J_per_m2": 0.51, "shortest_distance_across_A": 2.04, "interface_dipole_eV": 2.24, "alignment": "between types I and II, as the two valence edges are nearly level"}, "standard_errors": {}, "definitions": {"valence_offset_eV": "The film's valence edge less the substrate's.", "conduction_offset_eV": "The film's conduction edge less the substrate's.", "work_of_separation_J_per_m2": "The energy to part the interface into two relaxed slabs, with the film still strained.", "shortest_distance_across_A": "The shortest distance between an atom of the substrate and one of the film.", "interface_dipole_eV": "How far joining raises the film's levels against the substrate's, from where a common vacuum level puts them."}, "search": ["the learned potential PET-MAD, with D3's dispersion, relaxed 32 placings, and has a work of separation of 0.58 J/m² for this one", "BaHfN₂ ends, before relaxing and in one cell of its face, in BaN, Hf at 2.2 Å, N₂ at 2.9 Å", "As₂Te₃ ends, before relaxing and in one cell of its face, in Te, AsTe at 1.3 Å, AsTe at 2.6 Å"], "other_endings": [], "bonding": "shortest distance across 2.04 Å (Te–N, the film's atom first); contacts within 1.17 times their covalent radii and 0.7 Å of both atoms' shortest: Te–N 1.2 per nm² at 2.04 Å, Te–Ba 5.9 per nm² at 3.42–3.88 Å, As–Ba 1.2 per nm² at 3.63 Å", "structure": {"cell_A": [[4.123, 0.0, 0.0], [0.0, 20.614, 0.0], [0.0, 0.0, 67.2]], "symbols": "Ba N Hf N N Hf N Ba Ba N Hf N N Hf N Ba Ba N Hf N N Hf N Ba Ba N Hf N N Hf N Ba Ba N Hf N N Hf N Ba Ba N Hf N N Hf N Ba Ba N Hf N N Hf N Ba Ba N Hf N N Hf N Ba Ba N Hf N N Hf N Ba Ba N Hf N N Hf N Ba Ba N Hf N N Hf N Ba Ba N Hf N N Hf N Ba Ba N Hf N N Hf N Ba Ba N Hf N N Hf N Ba Ba N Hf N N Hf N Ba Te As Te As Te Te As Te As Te Te As Te As Te Te As Te As Te Te As Te As Te Te As Te As Te Te As Te As Te Te As Te As Te Te As Te As Te Te As Te As Te Te As Te As Te Te As Te As Te Te As Te As Te Te As Te As Te Te As Te As Te Te As Te As Te", "substrate_atoms": 120, "positions_from_the_learned_potential_A": [[0.0, 2.06, 6.96], [2.05, 20.61, 7.31], [2.06, 20.61, 9.27], [0.0, 20.61, 9.99], [2.06, 2.06, 9.99], [0.0, 2.06, 10.7], [0.0, 2.06, 12.68], [2.06, 0.0, 12.9], [0.0, 2.06, 15.43], [2.06, 0.0, 15.65], [2.06, 0.0, 17.63], [0.0, 0.0, 18.34], [2.06, 2.06, 18.34], [0.0, 2.06, 19.06], [0.0, 2.06, 21.04], [2.06, 0.0, 21.25], [0.0, 2.06, 23.79], [2.06, 0.0, 24.0], [2.06, 0.01, 25.99], [4.11, 0.01, 26.7], [2.07, 2.07, 26.69], [0.01, 2.08, 27.44], [4.12, 2.08, 29.39], [2.33, 0.05, 29.88], [0.0, 6.18, 6.96], [2.05, 4.12, 7.31], [2.06, 4.12, 9.27], [0.0, 4.12, 9.99], [2.06, 6.18, 9.99], [0.0, 6.18, 10.7], [0.0, 6.18, 12.68], [2.06, 4.12, 12.9], [0.0, 6.18, 15.43], [2.06, 4.12, 15.65], [2.06, 4.12, 17.63], [0.0, 4.12, 18.34], [2.06, 6.18, 18.34], [0.0, 6.18, 19.06], [0.0, 6.18, 21.04], [2.06, 4.12, 21.25], [0.0, 6.18, 23.79], [2.06, 4.12, 24.0], [2.07, 4.12, 25.98], [0.01, 4.12, 26.65], [2.07, 6.19, 26.66], [0.01, 6.17, 27.4], [4.09, 6.12, 29.35], [2.03, 4.22, 29.97], [0.0, 10.3, 6.96], [2.05, 8.24, 7.31], [2.06, 8.24, 9.27], [0.0, 8.24, 9.99], [2.06, 10.3, 9.99], [0.0, 10.31, 10.7], [0.0, 10.31, 12.68], [2.06, 8.25, 12.9], [0.0, 10.31, 15.43], [2.06, 8.25, 15.65], [2.06, 8.25, 17.63], [0.0, 8.25, 18.34], [2.06, 10.31, 18.34], [0.0, 10.31, 19.06], [0.0, 10.31, 21.04], [2.06, 8.25, 21.25], [0.0, 10.31, 23.79], [2.06, 8.25, 24.0], [2.06, 8.26, 25.99], [0.0, 8.26, 26.72], [2.07, 10.32, 26.67], [0.01, 10.36, 27.42], [4.09, 10.41, 29.36], [2.26, 8.32, 29.73], [0.0, 14.43, 6.96], [2.05, 12.36, 7.31], [2.06, 12.37, 9.27], [0.0, 12.37, 9.99], [2.06, 14.43, 9.99], [0.0, 14.43, 10.7], [0.0, 14.43, 12.68], [2.06, 12.37, 12.9], [0.0, 14.43, 15.43], [2.06, 12.37, 15.65], [2.06, 12.37, 17.63], [0.0, 12.37, 18.34], [2.06, 14.43, 18.34], [0.0, 14.43, 19.06], [0.0, 14.43, 21.04], [2.06, 12.37, 21.25], [0.0, 14.43, 23.79], [2.06, 12.37, 24.0], [2.07, 12.39, 25.99], [0.0, 12.39, 26.64], [2.06, 14.43, 26.71], [0.0, 14.43, 27.45], [4.1, 14.4, 29.4], [2.16, 12.45, 30.01], [0.0, 18.55, 6.96], [2.05, 16.48, 7.31], [2.06, 16.49, 9.27], [0.0, 16.49, 9.99], [2.06, 18.55, 9.99], [0.0, 18.55, 10.7], [0.0, 18.55, 12.68], [2.06, 16.49, 12.9], [0.0, 18.55, 15.43], [2.06, 16.49, 15.65], [2.06, 16.49, 17.63], [0.0, 16.49, 18.34], [2.06, 18.55, 18.34], [0.0, 18.55, 19.06], [0.0, 18.55, 21.04], [2.06, 16.49, 21.25], [0.0, 18.55, 23.79], [2.06, 16.49, 24.0], [2.06, 16.48, 25.99], [4.12, 16.47, 26.65], [2.05, 18.54, 26.63], [4.1, 18.53, 27.39], [3.96, 18.45, 29.31], [2.09, 16.53, 29.97], [0.3, 10.15, 60.24], [2.36, 8.82, 59.06], [2.36, 13.45, 58.84], [0.29, 11.83, 57.7], [0.3, 6.31, 57.5], [2.36, 9.94, 56.7], [2.36, 14.79, 56.45], [0.29, 13.16, 55.3], [0.3, 7.58, 55.19], [2.36, 6.26, 53.98], [2.37, 10.61, 53.01], [0.3, 9.3, 51.8], [0.29, 14.05, 51.62], [2.36, 12.4, 50.53], [2.36, 6.97, 50.28], [0.29, 10.51, 49.48], [0.3, 15.39, 49.23], [2.36, 13.74, 48.13], [2.36, 8.19, 47.96], [0.3, 6.87, 46.75], [0.3, 11.22, 45.78], [2.36, 9.91, 44.57], [2.36, 14.66, 44.39], [0.29, 13.01, 43.29], [0.3, 7.58, 43.05], [2.35, 11.12, 42.25], [2.36, 5.69, 42.0], [0.3, 14.35, 40.9], [0.3, 8.79, 40.73], [2.36, 7.48, 39.51], [2.37, 11.83, 38.55], [0.3, 10.42, 37.37], [0.3, 15.2, 37.09], [2.36, 13.5, 36.05], [2.35, 8.24, 36.03], [0.29, 11.65, 35.03], [0.29, 6.33, 34.97], [2.36, 14.91, 33.55], [2.33, 9.52, 33.72], [0.26, 8.08, 32.59], [0.3, 20.46, 60.24], [2.36, 19.12, 59.06], [2.36, 3.14, 58.84], [0.29, 1.52, 57.7], [0.3, 16.62, 57.5], [2.36, 20.25, 56.7], [2.36, 4.49, 56.45], [0.29, 2.85, 55.3], [0.3, 17.88, 55.19], [2.36, 16.57, 53.98], [2.37, 0.3, 53.01], [0.3, 19.6, 51.8], [0.29, 3.74, 51.62], [2.36, 2.09, 50.53], [2.36, 17.27, 50.28], [0.29, 0.2, 49.48], [0.3, 5.08, 49.23], [2.36, 3.44, 48.13], [2.36, 18.49, 47.96], [0.3, 17.18, 46.75], [0.3, 0.91, 45.78], [2.36, 20.21, 44.57], [2.36, 4.35, 44.39], [0.29, 2.7, 43.29], [0.3, 17.88, 43.05], [2.35, 0.81, 42.25], [2.36, 16.0, 42.0], [0.3, 4.04, 40.9], [0.3, 19.1, 40.73], [2.36, 17.79, 39.51], [2.37, 1.52, 38.55], [0.29, 0.19, 37.34], [0.33, 4.91, 37.31], [2.33, 3.29, 36.15], [2.37, 18.34, 35.97], [0.34, 1.49, 35.06], [0.33, 16.54, 34.78], [2.34, 4.77, 33.75], [2.33, 19.85, 33.84], [0.35, 18.8, 32.35]], "relaxed_positions_A": [[0.0, 2.06, 6.96], [2.05, 20.61, 7.31], [2.06, 20.61, 9.27], [0.0, 20.61, 9.99], [2.06, 2.06, 9.99], [0.0, 2.06, 10.7], [0.0, 2.06, 12.68], [2.06, 0.0, 12.9], [0.0, 2.06, 15.43], [2.06, 0.0, 15.65], [2.06, 0.0, 17.63], [0.0, 0.0, 18.34], [2.06, 2.06, 18.34], [0.0, 2.06, 19.06], [0.0, 2.06, 21.04], [2.06, 0.0, 21.25], [0.0, 2.06, 23.79], [2.06, 0.0, 24.0], [2.05, -0.01, 26.0], [4.11, -0.04, 26.73], [2.06, 2.04, 26.69], [0.01, 2.08, 27.41], [4.18, 2.09, 29.37], [2.16, 0.41, 29.88], [0.0, 6.18, 6.96], [2.05, 4.12, 7.31], [2.06, 4.12, 9.27], [0.0, 4.12, 9.99], [2.06, 6.18, 9.99], [0.0, 6.18, 10.7], [0.0, 6.18, 12.68], [2.06, 4.12, 12.9], [0.0, 6.18, 15.43], [2.06, 4.12, 15.65], [2.06, 4.12, 17.63], [0.0, 4.12, 18.34], [2.06, 6.18, 18.34], [0.0, 6.18, 19.06], [0.0, 6.18, 21.04], [2.06, 4.12, 21.25], [0.0, 6.18, 23.79], [2.06, 4.12, 24.0], [2.06, 4.11, 25.97], [0.01, 4.1, 26.64], [2.06, 6.18, 26.64], [-0.0, 6.16, 27.36], [4.08, 6.12, 29.31], [1.96, 4.34, 29.86], [0.0, 10.3, 6.96], [2.05, 8.24, 7.31], [2.06, 8.24, 9.27], [0.0, 8.24, 9.99], [2.06, 10.3, 9.99], [0.0, 10.31, 10.7], [0.0, 10.31, 12.68], [2.06, 8.25, 12.9], [0.0, 10.31, 15.43], [2.06, 8.25, 15.65], [2.06, 8.25, 17.63], [0.0, 8.25, 18.34], [2.06, 10.31, 18.34], [0.0, 10.31, 19.06], [0.0, 10.31, 21.04], [2.06, 8.25, 21.25], [0.0, 10.31, 23.79], [2.06, 8.25, 24.0], [2.06, 8.25, 25.97], [-0.0, 8.26, 26.7], [2.07, 10.32, 26.66], [0.01, 10.36, 27.37], [4.12, 10.4, 29.32], [2.26, 8.32, 29.55], [0.0, 14.43, 6.96], [2.05, 12.36, 7.31], [2.06, 12.37, 9.27], [0.0, 12.37, 9.99], [2.06, 14.43, 9.99], [0.0, 14.43, 10.7], [0.0, 14.43, 12.68], [2.06, 12.37, 12.9], [0.0, 14.43, 15.43], [2.06, 12.37, 15.65], [2.06, 12.37, 17.63], [0.0, 12.37, 18.34], [2.06, 14.43, 18.34], [0.0, 14.43, 19.06], [0.0, 14.43, 21.04], [2.06, 12.37, 21.25], [0.0, 14.43, 23.79], [2.06, 12.37, 24.0], [2.07, 12.38, 25.97], [0.01, 12.39, 26.61], [2.07, 14.46, 26.67], [0.02, 14.41, 27.38], [4.18, 14.37, 29.34], [2.01, 12.24, 29.92], [0.0, 18.55, 6.96], [2.05, 16.48, 7.31], [2.06, 16.49, 9.27], [0.0, 16.49, 9.99], [2.06, 18.55, 9.99], [0.0, 18.55, 10.7], [0.0, 18.55, 12.68], [2.06, 16.49, 12.9], [0.0, 18.55, 15.43], [2.06, 16.49, 15.65], [2.06, 16.49, 17.63], [0.0, 16.49, 18.34], [2.06, 18.55, 18.34], [0.0, 18.55, 19.06], [0.0, 18.55, 21.04], [2.06, 16.49, 21.25], [0.0, 18.55, 23.79], [2.06, 16.49, 24.0], [2.05, 16.51, 25.99], [4.11, 16.53, 26.71], [2.03, 18.55, 26.77], [4.08, 18.55, 27.49], [3.78, 18.49, 29.5], [2.21, 16.06, 29.84], [0.33, 9.94, 59.86], [2.39, 8.61, 58.67], [2.39, 13.24, 58.46], [0.32, 11.62, 57.31], [0.33, 6.1, 57.11], [2.39, 9.73, 56.31], [2.39, 14.59, 56.06], [0.32, 12.95, 54.92], [0.33, 7.37, 54.81], [2.39, 6.06, 53.59], [2.4, 10.4, 52.63], [0.33, 9.09, 51.42], [0.32, 13.84, 51.24], [2.39, 12.19, 50.14], [2.39, 6.76, 49.9], [0.32, 10.3, 49.1], [0.33, 15.18, 48.85], [2.39, 13.54, 47.74], [2.39, 7.98, 47.57], [0.33, 6.67, 46.36], [0.33, 11.01, 45.4], [2.39, 9.7, 44.18], [2.39, 14.45, 44.01], [0.32, 12.8, 42.91], [0.33, 7.37, 42.66], [2.38, 10.91, 41.86], [2.39, 5.49, 41.61], [0.33, 14.14, 40.51], [0.33, 8.59, 40.34], [2.39, 7.27, 39.13], [2.4, 11.62, 38.16], [0.27, 10.2, 37.01], [0.34, 15.07, 36.52], [2.34, 13.27, 35.6], [2.44, 8.07, 35.76], [0.32, 11.4, 34.65], [0.42, 6.16, 34.77], [2.32, 14.4, 33.12], [2.42, 9.25, 33.42], [0.33, 7.75, 32.32], [0.33, 20.25, 59.86], [2.39, 18.92, 58.67], [2.39, 2.93, 58.46], [0.32, 1.32, 57.31], [0.33, 16.41, 57.11], [2.39, 20.04, 56.31], [2.39, 4.28, 56.06], [0.32, 2.64, 54.92], [0.33, 17.68, 54.81], [2.39, 16.36, 53.59], [2.4, 0.1, 52.63], [0.33, 19.4, 51.42], [0.32, 3.53, 51.24], [2.39, 1.88, 50.14], [2.39, 17.07, 49.9], [0.32, -0.01, 49.1], [0.33, 4.88, 48.85], [2.39, 3.23, 47.74], [2.39, 18.29, 47.57], [0.33, 16.97, 46.36], [0.33, 0.71, 45.4], [2.39, 20.01, 44.18], [2.39, 4.14, 44.01], [0.32, 2.49, 42.91], [0.33, 17.68, 42.66], [2.38, 0.6, 41.86], [2.39, 15.79, 41.61], [0.33, 3.84, 40.51], [0.33, 18.89, 40.34], [2.39, 17.58, 39.13], [2.4, 1.31, 38.16], [0.41, 0.03, 36.85], [0.52, 4.74, 37.07], [2.37, 3.14, 35.85], [2.38, 18.09, 35.08], [0.52, 1.44, 34.64], [0.43, 16.28, 34.14], [2.41, 4.64, 33.53], [2.97, 19.8, 33.2], [0.37, 18.53, 31.42]], "largest_force_eV_per_A": 0.072}, "run_times": ["structure search with the learned potential PET-MAD and D3 (200 atoms): 444 s on 16 vCPUs (AMD EPYC).", "r²SCAN+rVV10 potentials and edges of a bulk crystal in our DFT code, 2 runs (8 to 10 atoms): 6 s each on 16 vCPUs (AMD EPYC).", "HSE06 band edges of a bulk crystal in our DFT code, 2 runs (8 to 10 atoms): 8 to 19 s each on 16 vCPUs (AMD EPYC, Intel Xeon).", "r²SCAN+rVV10 relaxation of a slab in our DFT code, 2 runs (200 atoms): 3,917 to 4,122 s each on 60 vCPUs (Intel Xeon).", "r²SCAN+rVV10 single point of a slab in our DFT code (200 atoms): 1,224 s on 60 vCPUs (Intel Xeon).", "r²SCAN+rVV10 relaxation of a slab in our DFT code, 2 runs (80 to 120 atoms): 440 to 587 s each on 16 vCPUs (Intel Xeon).", "r²SCAN+rVV10 single point of a slab in our DFT code, 2 runs (80 to 120 atoms): 71 to 160 s each on 16 vCPUs (AMD EPYC).", "r²SCAN+rVV10 relaxation of a slab in our DFT code, with no result as it stopped with an error, 4 runs: 4,040 to 4,554 s each on 16 vCPUs (Intel Xeon)."]}